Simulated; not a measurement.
{"material": "P-4m2 InGaAs₂(100) [zincblende (110)] on I4₁/amd ThCl₄(101)", "family": "junctions of semiconductors and insulators", "design": {"substrate": "ThCl4", "film": "InGaAs2", "fit": 1}, "method": "One abrupt interface between two stoichiometric slabs in vacuum, at 0 K, with the film strained to the substrate. Indices are on the axes of each space group's standard setting. Each crystal was relaxed beforehand in r²SCAN+rVV10 in VASP. The learned potential PET-MAD ranked its faces and endings, and with D3 chose the arrangement, and but for magnetic metals and some other magnets set the film's thinning and inner displacements and each slab's far face, which DFT holds as they are. r²SCAN+rVV10 in our DFT code (PAW, 480 eV, dipole correction) relaxed up to 6 Å on each side of the interface, and the same atoms of each slab alone, for up to three pairs of endings. The values are those of the pair with the highest work of separation less the cost of its two cuts, which is the potential's less what the bare slabs gain in DFT. Band edges are those of the unstrained bulk crystals in HSE06, plus any spin–orbit shift from r²SCAN in VASP, lined up by the atoms' potentials in each slab's middle, and followed to the interface along any field there.", "check_against_measurements": {"summary": "The valence offsets were compared with published measurements on 103 pairs, whatever face was measured, and the conduction offsets on 40, many of them derived from measured gaps. They were 0.91 and 0.93 eV off (root mean square). Half of the valence offsets were within 0.38 eV, but 19 missed by over 1 eV, and the worst by 3.9 eV. Sorted afterwards, those with a face that is said to be made neutral by a partly filled plane, or with a warning of a field, did no better than predicting no change, and those with a gap of over 6 eV were about 1.2 eV off. The work and the dipole are unchecked. About a fifth of the library was added after this comparison: most of its magnets, ordered alloys and semimetals, every crystal of over 24 atoms, and those with Pr, Nd or a noble gas.", "properties": {"valence offset": {"bar": "missed, with a mean error in a change of 0.92 eV, against a bar of 0.35 and 1.76 for predicting no change", "least_change_taken_as_resolved": "0.95 eV"}, "conduction offset": {"bar": "missed, with a mean error in a change of 0.70 eV, against a bar of 0.35 and 1.42 for predicting no change", "least_change_taken_as_resolved": "0.95 eV"}}}, "warnings": ["Under this face, InGaAs₂'s ordered cell has planes with unlike shares of In and Ga, where a random alloy's are alike. So its bare levels and the values belong to this ordering and ending, and needn't be the alloy's.", "InGaAs₂ is a small ordered cell, which stands for a crystal whose mixed atoms are usually disordered. Its gap and band edges may differ from a random one's by a few tenths of an eV.", "Nothing tests how far the two crystals would react in time, or whether this interface could be grown. Other faces, endings or oxygen contents can give very different values."], "substrate": {"formula": "ThCl4", "space_group": "I4_1/amd", "lattice_lengths_A": [8.504, 8.504, 7.486], "face": "(101)", "cells_in_the_ending": 1, "outer_planes_before_relaxing": "Cl, Cl at 0.5 Å, Cl₂ at 0.9 Å, Th at 1.3 Å", "on_the_relaxed_bare_face": "each element's outermost atom lies at a depth of 0.0 Å for Cl and 1.8 Å for Th", "hse06_gap_eV": 5.08, "r2scan_rvv10_gap_without_spin_orbit_coupling_eV": 4.2, "spin_orbit_coupling_included": true, "bare_ionisation_energy_eV": 8.57, "bare_electron_affinity_eV": 3.49}, "film": {"formula": "InGaAs2", "space_group": "P-4m2", "lattice_lengths_A": [4.129, 4.129, 5.929], "face": "(100)", "cells_in_the_ending": 1, "outer_planes_before_relaxing": "InAs, GaAs at 2.1 Å", "on_the_relaxed_bare_face": "each element's outermost atom lies at a depth of 0.0 Å for As, 0.6 Å for In and 2.2 Å for Ga", "note": "The lattice lengths are the unstrained crystal's, and the bare levels the strained film's.", "hse06_gap_eV": 0.56, "r2scan_rvv10_gap_without_spin_orbit_coupling_eV": 0.33, "spin_orbit_coupling_included": true, "bare_ionisation_energy_eV": 4.9, "bare_electron_affinity_eV": 4.35}, "fit": "2 cells of InGaAs₂(100) on 1 of ThCl₄(101), with [011] along [1-1-1], in 48.2 Å² and 88 atoms; the film is strained by +3.0% and −4.5% in the plane and +1.4% along its normal", "values": {"valence_offset_eV": 3.01, "conduction_offset_eV": -1.51, "work_of_separation_J_per_m2": 0.36, "shortest_distance_across_A": 2.79, "interface_dipole_eV": -0.65, "alignment": "straddling (type I), with the lower conduction edge in InGaAs₂ and the higher valence edge in InGaAs₂"}, "standard_errors": {}, "definitions": {"valence_offset_eV": "The film's valence edge less the substrate's.", "conduction_offset_eV": "The film's conduction edge less the substrate's.", "work_of_separation_J_per_m2": "The energy to part the interface into two relaxed slabs, with the film still strained.", "shortest_distance_across_A": "The shortest distance between an atom of the substrate and one of the film.", "interface_dipole_eV": "How far joining raises the film's levels against the substrate's, from where a common vacuum level puts them."}, "search": ["the learned potential PET-MAD, with D3's dispersion, relaxed 32 placings of 2 pairs of endings, and has a work of separation of 0.38 J/m² for this one", "ThCl₄ ends, before relaxing and in one cell of its face, in Cl, Cl at 0.5 Å, Cl₂ at 0.9 Å, Th at 1.3 Å", "InGaAs₂ ends, before relaxing and in one cell of its face, in InAs, GaAs at 2.1 Å", "InGaAs₂'s indices are on its ordered cell's axes, and its (100) is the (110) face of its parent zincblende"], "other_endings": ["in the same DFT with InGaAs₂ ending in GaAs, InAs at 2.1 Å, which ranks 0.06 J/m² behind: valence offset +2.81 eV, conduction offset −1.70 eV, dipole −0.57 eV and work of separation 0.31 J/m², with a bare ionisation energy of 5.18 eV for InGaAs₂ and Ga–Cl nearest across (its joined cell's furthest atom, of Cl, moved 0.89 Å)"], "bonding": "shortest distance across 2.79 Å (In–Cl, the film's atom first); contacts within 1.17 times their covalent radii and 0.7 Å of both atoms' shortest: In–Cl 2.1 per nm² at 2.79 Å, As–Th 2.1 per nm² at 3.28 Å", "structure": {"cell_A": [[7.083, 0.0, 0.0], [1.978, 6.801, 0.0], [0.0, 0.0, 60.48]], "symbols": "Cl Cl Cl Cl Th Th Cl Cl Cl Cl Cl Cl Cl Cl Th Th Cl Cl Cl Cl Cl Cl Cl Cl Th Th Cl Cl Cl Cl Cl Cl Cl Cl Th Th Cl Cl Cl Cl Ga As In As Ga As In As Ga As In As Ga As In As Ga As In As Ga As In As Ga As In As Ga As In As Ga As In As Ga As In As Ga As In As Ga As In As", "substrate_atoms": 40, "positions_from_the_learned_potential_A": [[1.33, 1.01, 6.91], [4.93, 3.7, 7.72], [4.72, 0.2, 8.16], [1.52, 4.47, 8.17], [2.76, 2.07, 8.75], [6.34, 4.75, 9.92], [4.4, 6.6, 10.44], [7.58, 2.38, 10.45], [4.15, 3.11, 10.84], [8.22, 6.18, 11.29], [6.01, 4.51, 12.86], [1.1, 0.82, 13.4], [2.73, 4.03, 13.76], [4.64, 1.5, 13.76], [7.91, 5.94, 14.19], [2.39, 1.8, 15.59], [7.57, 3.7, 16.02], [5.67, 6.24, 16.02], [0.15, 0.11, 16.38], [4.29, 3.22, 16.92], [2.05, 1.54, 18.48], [6.2, 4.65, 19.02], [5.86, 1.07, 19.38], [2.66, 5.33, 19.38], [3.96, 2.97, 19.81], [7.5, 5.63, 21.21], [3.62, 0.73, 21.64], [1.71, 3.27, 21.64], [5.25, 3.94, 22.0], [0.34, 0.25, 22.54], [7.1, 5.45, 24.08], [2.34, 1.53, 24.67], [3.88, 4.83, 24.94], [5.91, 2.4, 25.09], [2.0, 6.73, 25.38], [3.6, 2.62, 26.81], [1.46, 4.3, 26.96], [4.91, 0.23, 27.22], [1.28, 0.93, 27.69], [4.95, 4.44, 28.25], [4.76, 2.68, 52.81], [6.88, 1.61, 53.57], [0.88, 2.42, 51.28], [3.39, 1.64, 51.09], [4.46, 2.45, 49.02], [6.78, 1.54, 49.09], [0.9, 2.44, 46.96], [3.39, 1.65, 46.96], [4.43, 2.45, 44.87], [6.74, 1.53, 44.87], [0.9, 2.44, 42.77], [3.39, 1.65, 42.77], [4.43, 2.45, 40.68], [6.74, 1.53, 40.68], [0.9, 2.44, 38.59], [3.39, 1.65, 38.59], [4.43, 2.45, 36.49], [6.74, 1.53, 36.49], [0.9, 2.44, 34.4], [3.4, 1.67, 34.37], [4.43, 2.46, 32.23], [6.72, 1.5, 32.3], [1.15, 2.7, 30.59], [3.48, 1.72, 30.06], [2.21, 6.08, 52.81], [4.33, 5.01, 53.57], [5.42, 5.82, 51.28], [7.92, 5.04, 51.09], [1.9, 5.85, 49.02], [4.23, 4.94, 49.09], [5.43, 5.84, 46.96], [7.92, 5.05, 46.96], [1.88, 5.85, 44.87], [4.19, 4.93, 44.87], [5.43, 5.84, 42.77], [7.92, 5.05, 42.77], [1.88, 5.85, 40.68], [4.19, 4.93, 40.68], [5.43, 5.84, 38.59], [7.92, 5.05, 38.59], [1.88, 5.85, 36.49], [4.19, 4.93, 36.49], [5.43, 5.85, 34.4], [7.92, 5.06, 34.44], [1.84, 5.81, 32.33], [4.18, 4.93, 32.31], [5.66, 5.94, 30.45], [8.13, 5.23, 30.12]], "relaxed_positions_A": [[1.33, 1.01, 6.91], [4.93, 3.7, 7.72], [4.72, 0.2, 8.16], [1.52, 4.47, 8.17], [2.76, 2.07, 8.75], [6.34, 4.75, 9.92], [4.4, 6.6, 10.44], [7.58, 2.38, 10.45], [4.15, 3.11, 10.84], [8.22, 6.18, 11.29], [6.01, 4.51, 12.86], [1.1, 0.82, 13.4], [2.73, 4.03, 13.76], [4.64, 1.5, 13.76], [7.91, 5.94, 14.19], [2.39, 1.8, 15.59], [7.57, 3.7, 16.02], [5.67, 6.24, 16.02], [0.15, 0.11, 16.38], [4.29, 3.22, 16.92], [2.05, 1.54, 18.48], [6.2, 4.65, 19.02], [5.86, 1.07, 19.38], [2.66, 5.33, 19.38], [3.96, 2.97, 19.81], [7.5, 5.63, 21.21], [3.62, 0.73, 21.64], [1.71, 3.27, 21.64], [5.25, 3.94, 22.0], [0.34, 0.25, 22.54], [7.1, 5.44, 24.05], [2.34, 1.5, 24.71], [3.85, 4.79, 24.94], [5.91, 2.38, 25.15], [2.0, 6.71, 25.41], [3.59, 2.59, 26.89], [1.45, 4.28, 26.96], [4.86, 0.17, 27.19], [1.24, 0.89, 27.7], [4.95, 4.44, 28.24], [4.77, 2.69, 52.81], [6.89, 1.63, 53.57], [0.9, 2.44, 51.29], [3.4, 1.66, 51.09], [4.47, 2.47, 49.02], [6.79, 1.55, 49.09], [0.91, 2.46, 46.96], [3.4, 1.67, 46.96], [4.44, 2.47, 44.87], [6.75, 1.54, 44.87], [0.91, 2.46, 42.78], [3.4, 1.67, 42.78], [4.44, 2.47, 40.68], [6.75, 1.54, 40.68], [0.91, 2.46, 38.59], [3.4, 1.67, 38.59], [4.44, 2.47, 36.5], [6.75, 1.54, 36.5], [0.91, 2.47, 34.41], [3.41, 1.69, 34.37], [4.44, 2.48, 32.24], [6.73, 1.52, 32.31], [1.14, 2.73, 30.6], [3.49, 1.75, 30.06], [2.22, 6.1, 52.81], [4.34, 5.03, 53.57], [5.43, 5.84, 51.29], [7.93, 5.06, 51.09], [1.92, 5.87, 49.02], [4.24, 4.95, 49.09], [5.44, 5.86, 46.96], [7.93, 5.07, 46.96], [1.89, 5.87, 44.87], [4.2, 4.94, 44.87], [5.44, 5.86, 42.78], [7.93, 5.07, 42.78], [1.89, 5.87, 40.68], [4.2, 4.94, 40.68], [5.44, 5.86, 38.59], [7.93, 5.07, 38.59], [1.89, 5.87, 36.5], [4.2, 4.94, 36.5], [5.44, 5.87, 34.41], [7.93, 5.08, 34.44], [1.85, 5.83, 32.33], [4.19, 4.95, 32.31], [5.68, 5.97, 30.46], [8.15, 5.27, 30.12]], "largest_force_eV_per_A": 0.042}, "run_times": ["structure search with the learned potential PET-MAD and D3 (88 atoms): 195 s on 16 vCPUs (AMD EPYC).", "r²SCAN+rVV10 potentials and edges of a bulk crystal in our DFT code, 2 runs (4 to 10 atoms): 5 to 6 s each on 16 vCPUs (AMD EPYC).", "HSE06 band edges of a bulk crystal in our DFT code, 2 runs (4 to 10 atoms): 7 to 11 s each on 16 vCPUs (AMD EPYC).", "r²SCAN+rVV10 relaxation of a slab in our DFT code, 5 runs (40 to 88 atoms): 63 to 535 s each on 16 vCPUs (AMD EPYC, Intel Xeon).", "r²SCAN+rVV10 single point of a slab in our DFT code, 5 runs (40 to 88 atoms): 28 to 150 s each on 16 vCPUs (AMD EPYC)."]}